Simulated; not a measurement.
{"series": "added HX (7.4 per nm², or 9/4 for each (1×1) cell of the unreconstructed face (a tetragonal cell, with twice the cubic one's area)), on bare tetragonal SrTiO₃(001), TiO₂-ended", "what_changes": "the halogen X", "about": "These values are gathered from the members' own records, and the series may have further members that aren't given here. A pair of members is compared in the methods that have both. The methods disagree on it if two put it in opposite orders, each by more than any stated margin, and it's otherwise too close to tell if one is within that margin. Signs are counted likewise. A percentage is null where the mean size is within the margin. Agreement between methods doesn't show that they're right.", "quantities": [{"quantity": "the mean energy of HX(g) → HX(surface, split or whole), in eV", "methods_and_checks": ["r²SCAN+rVV10, on the lowest structures that a search on learned potentials and DFT's relaxations found. A mean or a change counts from the starting surface. RPBE, rev-vdW-DF2 and HSE06 are single points on the r²SCAN+rVV10 structures and lattice, and of those only rev-vdW-DF2 has dispersion. The cell keeps the untreated lattice, so a modified layer can be strained. Energies have no zero-point, thermal or spin–orbit terms, and none is a barrier. These values haven't been checked against measurements."], "members": [{"member": "F", "note": "Back bonds broken in the cell: 16. Added atoms that lie beneath a neighbour, other than H on N, O or a halogen: 0. Still whole: 0 of the 9 HF. Formed, and still on the surface: 4 H₂O (3 bonded to an atom of the surface).", "r²SCAN+rVV10": -1.86, "RPBE": -1.3, "rev-vdW-DF2": -1.65, "HSE06": -1.64}, {"member": "Cl", "note": "Back bonds broken in the cell: 8. Added atoms that lie beneath a neighbour, other than H on N, O or a halogen: 0. Atoms other than H, N, O, S and halogens that lie over 1.2 Å from the starting places that they best match: 2 Sr (up to 4.0 Å; 2 lifted by over 1.5 Å, and at most 4.0). Still whole: 1 of the 9 HCl.", "r²SCAN+rVV10": -1.55, "RPBE": -0.96, "rev-vdW-DF2": -1.36, "HSE06": -1.33}, {"member": "Br", "note": "Back bonds broken in the cell: 8. Added atoms that lie beneath a neighbour, other than H on N, O or a halogen: 0. Atoms other than H, N, O, S and halogens that lie over 1.2 Å from the starting places that they best match: 2 Sr (up to 4.0 Å; 2 lifted by over 1.5 Å, and at most 4.0). Still whole: 1 of the 9 HBr.", "r²SCAN+rVV10": -1.53, "RPBE": -0.87, "rev-vdW-DF2": -1.33, "HSE06": -1.28}], "agreement": {"margin": 0.03, "all methods": {"on_each_member's_sign": {"agree": 3, "disagree": 0}, "on_each_pair's_order": {"agree": 2, "disagree": 0, "too_close_to_tell": 1}}, "RPBE against r²SCAN+rVV10": {"on_each_member's_sign": {"agree": 3, "disagree": 0}, "on_each_pair's_order": {"agree": 2, "disagree": 0, "too_close_to_tell": 1}, "mean_difference": 0.603, "mean_absolute_difference_as_percent_of_the_mean_size": 36.6, "mean_absolute_difference_in_changes_between_members_as_percent_of_their_mean_size": 30.3}, "rev-vdW-DF2 against r²SCAN+rVV10": {"on_each_member's_sign": {"agree": 3, "disagree": 0}, "on_each_pair's_order": {"agree": 2, "disagree": 0, "too_close_to_tell": 1}, "mean_difference": 0.2, "mean_absolute_difference_as_percent_of_the_mean_size": 12.1, "mean_absolute_difference_in_changes_between_members_as_percent_of_their_mean_size": 6.1}, "HSE06 against r²SCAN+rVV10": {"on_each_member's_sign": {"agree": 3, "disagree": 0}, "on_each_pair's_order": {"agree": 2, "disagree": 0, "too_close_to_tell": 1}, "mean_difference": 0.23, "mean_absolute_difference_as_percent_of_the_mean_size": 14.0, "mean_absolute_difference_in_changes_between_members_as_percent_of_their_mean_size": 9.1}}}, {"quantity": "the rise of the vacuum level over the slab's inside, in eV", "methods_and_checks": ["r²SCAN+rVV10, on the lowest structures that a search on learned potentials and DFT's relaxations found. A mean or a change counts from the starting surface. RPBE, rev-vdW-DF2 and HSE06 are single points on the r²SCAN+rVV10 structures and lattice, and of those only rev-vdW-DF2 has dispersion. The cell keeps the untreated lattice, so a modified layer can be strained. Energies have no zero-point, thermal or spin–orbit terms, and none is a barrier. These values haven't been checked against measurements. A rebuilt layer's shift of levels depends on the structure that its search ended in, which all the methods share. In 76 such layers a second search moved it by a mean 22% (0.24 eV) in r²SCAN+rVV10, and by up to 2 eV, with a change of sign. It moved 78 plain overlayers' shifts by a mean 4%, and seven of those by 0.05 to 0.5 eV."], "members": [{"member": "F", "r²SCAN+rVV10": 0.03, "RPBE": 0.05, "rev-vdW-DF2": -0.06, "HSE06": 0.15}, {"member": "Cl", "r²SCAN+rVV10": 0.92, "RPBE": 0.99, "rev-vdW-DF2": 0.81, "HSE06": 0.97}, {"member": "Br", "r²SCAN+rVV10": 1.07, "RPBE": 1.08, "rev-vdW-DF2": 0.88, "HSE06": 1.14}], "agreement": {"margin": 0.03, "all methods": {"on_each_member's_sign": {"agree": 2, "disagree": 1}, "on_each_pair's_order": {"agree": 3, "disagree": 0}}, "RPBE against r²SCAN+rVV10": {"on_each_member's_sign": {"agree": 2, "disagree": 0, "too_close_to_tell": 1}, "on_each_pair's_order": {"agree": 3, "disagree": 0}, "mean_difference": 0.0333, "mean_absolute_difference_as_percent_of_the_mean_size": 5.0, "mean_absolute_difference_in_changes_between_members_as_percent_of_their_mean_size": 5.8}, "rev-vdW-DF2 against r²SCAN+rVV10": {"on_each_member's_sign": {"agree": 2, "disagree": 0, "too_close_to_tell": 1}, "on_each_pair's_order": {"agree": 3, "disagree": 0}, "mean_difference": -0.13, "mean_absolute_difference_as_percent_of_the_mean_size": 19.3, "mean_absolute_difference_in_changes_between_members_as_percent_of_their_mean_size": 9.6}, "HSE06 against r²SCAN+rVV10": {"on_each_member's_sign": {"agree": 2, "disagree": 0, "too_close_to_tell": 1}, "on_each_pair's_order": {"agree": 3, "disagree": 0}, "mean_difference": 0.08, "mean_absolute_difference_as_percent_of_the_mean_size": 11.9, "mean_absolute_difference_in_changes_between_members_as_percent_of_their_mean_size": 6.7}}}, {"quantity": "the energy to take off SrX₂(g), in eV", "methods_and_checks": ["r²SCAN+rVV10. Each value is one local removal from the lowest structure that a search found, with ligands from within 5 Å. What stays behind was only relaxed, so a value is an upper bound, and can jump by several eV between members with the atom that was within reach and how well its hole heals. All the methods share those structures, so their agreement doesn't make such a jump a trend in etching. None has been checked against a measurement. RPBE, rev-vdW-DF2 and HSE06 are single points on the r²SCAN+rVV10 structures and lattice, and of those only rev-vdW-DF2 has dispersion. The cell keeps the untreated lattice, so a modified layer can be strained. Energies have no zero-point, thermal or spin–orbit terms, and none is a barrier."], "members": [{"member": "F", "note": "Bonds cut: 8 Sr–O, 1 Sr–F and 2 Ti–F. It had 1 of its 2 ligands, but by the net change it left 1 of those behind, and took 2 from other atoms.", "r²SCAN+rVV10": 5.58, "RPBE": 3.0, "rev-vdW-DF2": 4.88, "HSE06": 4.5}, {"member": "Cl", "note": "Bonds cut: 2 Sr–O, 3 Sr–Cl, 1 Cl–H and 1 Ti–Cl. It had 2 of its 2 ligands already.", "r²SCAN+rVV10": 3.9, "RPBE": 1.99, "rev-vdW-DF2": 3.53, "HSE06": 3.01}, {"member": "Br", "note": "Bonds cut: 2 Sr–O, 4 Sr–Br, 1 Br–H and 1 Ti–Br. It had 2 of its 2 ligands already.", "r²SCAN+rVV10": 3.92, "RPBE": 1.72, "rev-vdW-DF2": 3.51, "HSE06": 2.93}], "agreement": {"margin": 0.03, "all methods": {"on_each_member's_sign": {"agree": 3, "disagree": 0}, "on_each_pair's_order": {"agree": 2, "disagree": 0, "too_close_to_tell": 1}}, "RPBE against r²SCAN+rVV10": {"on_each_member's_sign": {"agree": 3, "disagree": 0}, "on_each_pair's_order": {"agree": 2, "disagree": 0, "too_close_to_tell": 1}, "mean_difference": -2.23, "mean_absolute_difference_as_percent_of_the_mean_size": 49.9, "mean_absolute_difference_in_changes_between_members_as_percent_of_their_mean_size": 39.9}, "rev-vdW-DF2 against r²SCAN+rVV10": {"on_each_member's_sign": {"agree": 3, "disagree": 0}, "on_each_pair's_order": {"agree": 2, "disagree": 0, "too_close_to_tell": 1}, "mean_difference": -0.493, "mean_absolute_difference_as_percent_of_the_mean_size": 11.0, "mean_absolute_difference_in_changes_between_members_as_percent_of_their_mean_size": 19.6}, "HSE06 against r²SCAN+rVV10": {"on_each_member's_sign": {"agree": 3, "disagree": 0}, "on_each_pair's_order": {"agree": 2, "disagree": 0, "too_close_to_tell": 1}, "mean_difference": -0.987, "mean_absolute_difference_as_percent_of_the_mean_size": 22.1, "mean_absolute_difference_in_changes_between_members_as_percent_of_their_mean_size": 11.3}}}, {"quantity": "the energy to take off TiX₄(g), in eV", "methods_and_checks": ["r²SCAN+rVV10. Each value is one local removal from the lowest structure that a search found, with ligands from within 5 Å. What stays behind was only relaxed, so a value is an upper bound, and can jump by several eV between members with the atom that was within reach and how well its hole heals. All the methods share those structures, so their agreement doesn't make such a jump a trend in etching. None has been checked against a measurement. RPBE, rev-vdW-DF2 and HSE06 are single points on the r²SCAN+rVV10 structures and lattice, and of those only rev-vdW-DF2 has dispersion. The cell keeps the untreated lattice, so a modified layer can be strained. Energies have no zero-point, thermal or spin–orbit terms, and none is a barrier."], "members": [{"member": "F", "note": "Bonds cut: 3 Ti–O, 6 Sr–F and 4 Ti–F. It had 3 of its 4 ligands, and took 1 from other atoms.", "r²SCAN+rVV10": 6.01, "RPBE": 2.87, "rev-vdW-DF2": 5.05, "HSE06": 4.71}, {"member": "Cl", "note": "Bonds cut: 2 Sr–Cl, 1 Cl–H, 2 Ti–Cl and 5 Ti–O. It had 1 of its 4 ligands, and took 3 from other atoms. With the rest in its lowest known form it would be 3.91 eV in r²SCAN+rVV10.", "r²SCAN+rVV10": 5.42, "RPBE": 1.95, "rev-vdW-DF2": 4.63, "HSE06": 3.97}, {"member": "Br", "note": "Bonds cut: 5 Ti–O, 4 Ti–Br, 3 Sr–Br and 1 Br–H. It had 1 of its 4 ligands, but by the net change it left 1 of those behind, and took 4 from other atoms.", "r²SCAN+rVV10": 4.49, "RPBE": 0.84, "rev-vdW-DF2": 3.8, "HSE06": 2.75}], "agreement": {"margin": 0.03, "all methods": {"on_each_member's_sign": {"agree": 3, "disagree": 0}, "on_each_pair's_order": {"agree": 3, "disagree": 0}}, "RPBE against r²SCAN+rVV10": {"on_each_member's_sign": {"agree": 3, "disagree": 0}, "on_each_pair's_order": {"agree": 3, "disagree": 0}, "mean_difference": -3.42, "mean_absolute_difference_as_percent_of_the_mean_size": 64.4, "mean_absolute_difference_in_changes_between_members_as_percent_of_their_mean_size": 33.6}, "rev-vdW-DF2 against r²SCAN+rVV10": {"on_each_member's_sign": {"agree": 3, "disagree": 0}, "on_each_pair's_order": {"agree": 3, "disagree": 0}, "mean_difference": -0.813, "mean_absolute_difference_as_percent_of_the_mean_size": 15.3, "mean_absolute_difference_in_changes_between_members_as_percent_of_their_mean_size": 17.8}, "HSE06 against r²SCAN+rVV10": {"on_each_member's_sign": {"agree": 3, "disagree": 0}, "on_each_pair's_order": {"agree": 3, "disagree": 0}, "mean_difference": -1.5, "mean_absolute_difference_as_percent_of_the_mean_size": 28.2, "mean_absolute_difference_in_changes_between_members_as_percent_of_their_mean_size": 28.9}}}, {"quantity": "the energy to take off H₂O(g), in eV", "methods_and_checks": ["r²SCAN+rVV10. Each value is one local removal from the lowest structure that a search found, with ligands from within 5 Å. What stays behind was only relaxed, so a value is an upper bound, and can jump by several eV between members with the atom that was within reach and how well its hole heals. All the methods share those structures, so their agreement doesn't make such a jump a trend in etching. None has been checked against a measurement. RPBE, rev-vdW-DF2 and HSE06 are single points on the r²SCAN+rVV10 structures and lattice, and of those only rev-vdW-DF2 has dispersion. The cell keeps the untreated lattice, so a modified layer can be strained. Energies have no zero-point, thermal or spin–orbit terms, and none is a barrier."], "members": [{"member": "F", "note": "Bonds cut: none. It had 2 of its 2 ligands already.", "r²SCAN+rVV10": 0.87, "RPBE": 0.42, "rev-vdW-DF2": 0.77, "HSE06": 0.67}, {"member": "Cl", "note": "Bonds cut: 1 O–H, 1 Sr–O and 2 Ti–O. It had 1 of its 2 ligands, and took 1 from other atoms.", "r²SCAN+rVV10": 2.03, "RPBE": 1.21, "rev-vdW-DF2": 1.78, "HSE06": 1.67}, {"member": "Br", "note": "Bonds cut: 1 Sr–O, 2 Ti–O and 1 O–H. It had 1 of its 2 ligands, and took 1 from other atoms. With the rest in its lowest known form it would be 2.09 eV in r²SCAN+rVV10.", "r²SCAN+rVV10": 2.22, "RPBE": 1.11, "rev-vdW-DF2": 1.9, "HSE06": 1.74}], "agreement": {"margin": 0.03, "all methods": {"on_each_member's_sign": {"agree": 3, "disagree": 0}, "on_each_pair's_order": {"agree": 2, "disagree": 1}}, "RPBE against r²SCAN+rVV10": {"on_each_member's_sign": {"agree": 3, "disagree": 0}, "on_each_pair's_order": {"agree": 2, "disagree": 1}, "mean_difference": -0.793, "mean_absolute_difference_as_percent_of_the_mean_size": 46.5, "mean_absolute_difference_in_changes_between_members_as_percent_of_their_mean_size": 48.9}, "rev-vdW-DF2 against r²SCAN+rVV10": {"on_each_member's_sign": {"agree": 3, "disagree": 0}, "on_each_pair's_order": {"agree": 3, "disagree": 0}, "mean_difference": -0.223, "mean_absolute_difference_as_percent_of_the_mean_size": 13.1, "mean_absolute_difference_in_changes_between_members_as_percent_of_their_mean_size": 16.3}, "HSE06 against r²SCAN+rVV10": {"on_each_member's_sign": {"agree": 3, "disagree": 0}, "on_each_pair's_order": {"agree": 3, "disagree": 0}, "mean_difference": -0.347, "mean_absolute_difference_as_percent_of_the_mean_size": 20.3, "mean_absolute_difference_in_changes_between_members_as_percent_of_their_mean_size": 20.7}}}]}